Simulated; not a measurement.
{"formula": "Sc5AsS5", "space_group": "C2/m", "property": "orbital make-up of the electronic states", "method": {"name": "r²SCAN, with Löwdin's projections of the states", "program": "our DFT code", "known_error": "In our tests on 61 crystals, our DFT code and VASP agreed within 0.05 eV on a centre and 1 point on a share nine times in ten, but another choice of orbitals often changes a share by 10 to 60% of itself, and typically moves a centre by 0.1 eV, or by 0.3 for an early metal's d and 0.7 for a metal's p."}, "notes": ["Our DFT code projects the states on free atoms' orbitals, made orthogonal by Löwdin's method, and our own script averages over energy, so counts and shares are approximate.", "A shell's centre is the mean energy of the middle 80% of its filled states, over all its element's atoms, and its marks are the means around their 10% and 90% points. Its count includes its share of the bonds, so a formally empty shell has one too.", "Energies are from the Fermi level, and states are counted down to −17 eV. A shell may have gaps between its marks, so its centre is a mean and needn't be a level. Weight in a distant band can pull a mark far out, and the centre too.", "Densities of states are of both spins, and are converged to about 5%, except beside narrow peaks and in dips. Those at the Fermi level are averaged over about 0.1 eV, so beside a steep edge they take in its tail.", "The rest of the states lies in shells that aren't named, such as most elements' outer s, or in no orbital, as between the atoms. Most metals' empty p shells aren't projected on, so their neighbours' counts and shares take in part of that weight.", "The d shell of Sc is wide enough to take in part of the neighbours' states, so its weight in the filled states and at the Fermi level can be too high."], "values": {"filled_shells": {"Sc 3d": {"electrons_per_atom": 1.8, "centre_eV": null, "lower_mark_eV": null, "upper_mark_eV": -0.4}, "As 4s": {"electrons_per_atom": 1.5, "centre_eV": -11.8, "lower_mark_eV": -11.9, "upper_mark_eV": -11.0}, "As 4p": {"electrons_per_atom": 4.1, "centre_eV": -3.55, "lower_mark_eV": -5.7, "upper_mark_eV": -2.5}, "S 3p": {"electrons_per_atom": 4.8, "centre_eV": -4.56, "lower_mark_eV": -5.9, "upper_mark_eV": -2.9}}, "states_at_the_fermi_level_per_eV_per_atom": 0.31, "mean_states_per_eV_per_atom_in_ranges_from_the_fermi_level": {"−1.5 to 0 eV": 0.12, "−0.3 to 0 eV": 0.26, "0 to 0.3 eV": 0.35, "0 to 1.5 eV": 0.72}, "shares_at_the_fermi_level_percent": {"Sc 3d": 86, "S 3p": 7, "As 4p": 2, "the rest": 5}, "states_at_the_fermi_level_per_eV_per_atom_of_its_element": {"Sc 3d": 0.58, "As 4s": 0.002, "As 4p": 0.063, "S 3p": 0.047}}, "structure": {"cell": {"a": 11.731, "b": 5.251, "c": 7.414, "beta": 108.35}, "sites": [["Sc", "2a", 0, 0, 0], ["Sc", "4i", 0.3338, 0, 0.66], ["Sc", "4i", 0.338, 0, 0.1771], ["As", "2b", 0, 0.5, 0], ["S", "2d", 0, 0.5, 0.5], ["S", "4i", 0.1684, 0, 0.3327], ["S", "4i", 0.1716, 0, 0.8402]], "relaxed_in": "r²SCAN", "starting_structure": "a guess, made by putting other elements into a known structure and scaling its cell"}, "ground_state": {"method": "r²SCAN", "program": "our DFT code", "energy_above_hull_meV_per_atom": 11, "magnetic_order": "none"}, "notes_on_the_results": {"notes": ["Part of Sc 3d lies far down, among the s bands, which pull its lower mark down to −9.7 eV, and can pull its centre too, which comes out at −3.85 eV, so neither is given as a value.", "Within 1.5 eV of the Fermi level the density of states, per eV and atom and averaged over about 0.1 eV, is highest (1.34) at the upper end of that range. Unaveraged, it is under 0.002, as in a gap or a very light band, from about −1.78 to −1.18 eV."]}, "run_times": {"this_property": ["Our DFT code, r²SCAN single point with density of states (11 atoms, 320 k-points, 1,960-point k-mesh for the density of states): 40 s on 16 vCPUs (AMD EPYC)."]}}